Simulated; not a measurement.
{"formula": "ScTiRh6", "space_group": "P4/mmm", "property": "plasma frequency and Fermi velocity", "method": {"name": "r²SCAN", "program": "The DFT code and BoltzTraP2 26.3.1", "known_error": "In our tests on 28 metals, its plasma frequencies missed the measured ones by 13% in the median and were mostly too high, most of all in the magnets Fe and FeSn, at 1.7 and 2.6 times the measured."}, "notes": ["BoltzTraP2 interpolated the bands from 7500 irreducible k-points. The sums over the Fermi surface are at 300 K, without spin–orbit coupling. The plasma frequency is Drude's, unscreened. All electrons are taken to have one mean free path λ, which isn't calculated. Correlations that make electrons heavier are left out."], "structure": {"cell": {"a": 3.859, "c": 7.723}, "sites": [["Sc", "1a", 0, 0, 0], ["Ti", "1b", 0, 0, 0.5], ["Rh", "1c", 0.5, 0.5, 0], ["Rh", "1d", 0.5, 0.5, 0.5], ["Rh", "4i", 0, 0.5, 0.2594]], "relaxed_in": "r²SCAN", "starting_structure": "a guess, made by putting other elements into another crystal's structure, and relaxing or resizing it with learned potentials"}, "values": {"plasma_frequency_eV": 5.6, "rms_fermi_velocity_1e5_m_per_s": 4.4, "resistivity_times_mean_free_path_1e-16_ohm_m2": 7.7, "lowest_plasma_frequency_eV": 5.22, "highest_plasma_frequency_eV": 5.77, "resistivity_times_mean_free_path_along_best_axis_1e-16_ohm_m2": 7.34, "resistivity_times_mean_free_path_along_worst_axis_1e-16_ohm_m2": 8.53}, "ground_state": {"method": "r²SCAN", "program": "dft", "energy_above_hull_meV_per_atom": 1, "magnetic_order": "none"}, "notes_on_the_results": {"notes": ["The plasma frequency is 5.77 eV in the ab plane and 5.22 along c, with a root mean square of 5.60. On their own k-mesh, these sums have 0.89 states per eV and atom at the Fermi level.", "The resistivity times λ is 7.34 × 10⁻¹⁶ Ω m² in the ab plane and 8.53 along c, with a harmonic mean of 7.70."]}, "run_times": {"this_property": ["r²SCAN single point with band energies, 2 runs (8 atoms, 384 k-points): 14 s (bands at 72 k-points) and 19 s (bands at 175 k-points) on 4 vCPUs (AMD EPYC).", "r²SCAN single point with band energies, 17 runs (8 atoms, 384 k-points): from 7 s (bands at 320 k-points) to 23 s (bands at 1,072 k-points) on 16 vCPUs (AMD EPYC), summing to 4.5 min.", "BoltzTraP2, band interpolation and Boltzmann transport, 5 runs (8 atoms): from 8 s (12 bands, 72 irreducible k-points) to 94 s (11 bands, 2,754 irreducible k-points) on 4 vCPUs (AMD EPYC), summing to 2.3 min.", "BoltzTraP2, band interpolation and Boltzmann transport (8 atoms, 12 bands, 7,500 irreducible k-points): 4.1 min on 32 vCPUs (AMD EPYC).", "Together these used 3.6 vCPU-hours."]}}